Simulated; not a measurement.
{"formula": "Ba3Au4Al4", "space_group": "Cmcm", "property": "plasma frequency and Fermi velocity", "method": {"name": "r²SCAN", "program": "The DFT code and BoltzTraP2 26.3.1", "known_error": "In our tests on 28 metals, its plasma frequencies missed the measured ones by 13% in the median and were mostly too high, most of all in the magnets Fe and FeSn, at 1.7 and 2.6 times the measured."}, "notes": ["BoltzTraP2 interpolated the bands from 1193 irreducible k-points. The sums over the Fermi surface are at 300 K, without spin–orbit coupling. The plasma frequency is Drude's, unscreened. All electrons are taken to have one mean free path λ, which isn't calculated. Correlations that make electrons heavier are left out."], "values": {"plasma_frequency_eV": 2.25, "rms_fermi_velocity_1e5_m_per_s": 3.34, "resistivity_times_mean_free_path_1e-16_ohm_m2": 34.9, "lowest_plasma_frequency_eV": 2.17, "highest_plasma_frequency_eV": 2.36, "resistivity_times_mean_free_path_along_best_axis_1e-16_ohm_m2": 31.5, "resistivity_times_mean_free_path_along_worst_axis_1e-16_ohm_m2": 37.0}, "structure": {"cell": {"a": 10.886, "b": 8.33, "c": 12.367}, "sites": [["Ba", "4c", 0, 0.0202, 0.25], ["Ba", "8e", 0.2166, 0, 0], ["Au", "8f", 0, 0.326, 0.0737], ["Au", "8g", 0.1921, 0.6938, 0.25], ["Al", "8f", 0, 0.3638, 0.6293], ["Al", "8g", 0.1341, 0.3905, 0.25]], "relaxed_in": "r²SCAN", "starting_structure": "a guess, made by putting other elements into another crystal's structure, and relaxing or resizing it with learned potentials"}, "ground_state": {"method": "r²SCAN", "program": "dft", "energy_above_hull_meV_per_atom": 8, "magnetic_order": "none"}, "notes_on_the_results": {"notes": ["The plasma frequency is 2.36 eV along a, 2.22 along c and 2.17 along b, with a root mean square of 2.25. On their own k-mesh, these sums have 0.44 states per eV and atom at the Fermi level.", "The resistivity times λ is 31.5 × 10⁻¹⁶ Ω m² along a, 37.0 along b and 37.0 along c, with a harmonic mean of 34.9."]}, "run_times": {"this_property": ["r²SCAN single point with band energies, 10 runs (22 atoms, 96 k-points): from 21 s (bands at 32 k-points) to 2.4 min (bands at 320 k-points) on 16 vCPUs, summing to 10 min.", "BoltzTraP2, band interpolation and Boltzmann transport, 5 runs (22 atoms): from 2 s (9 bands, 32 irreducible k-points) to 8 s (10 bands, 1,193 irreducible k-points) on 4 vCPUs (AMD EPYC), summing to 17 s.", "Together these used 2.7 vCPU-hours."]}}